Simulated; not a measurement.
{"formula": "Y2GeRuO8", "space_group": "C2", "property": "phonon spectrum", "method": {"name": "harmonic phonons by finite displacements in r²SCAN", "program": "Our DFT code for the forces and phonopy 4.13 for the interpolation, with our own scripts for the force constants and sums", "known_error": "In our tests of r²SCAN, 11 of 136 crystals with a measured structure had an imaginary mode, and in 7 crystals whose lowest mode was at 20i to 73i cm⁻¹, VASP's lay within 9 cm⁻¹ of it."}, "notes": ["The force constants are from frozen waves at 6 distinct wavevectors, on a superlattice that is at least 9 Å across.", "The LO–TO splitting is from Born charges and ε∞ found by perturbation theory in our DFT code with PBEsol+U, on the crystal as relaxed in PBEsol+U, with a U of 3.5 eV on Ru, so the longitudinal modes and the highest frequency are less sure than the rest.", "The optical frequencies at Γ are without the shift of the longitudinal modes.", "The zone's boundary is listed only where a wave doubles the cell.", "The dispersion's lines are in the reciprocal axes of the conventional cell, and run from Γ up to the wave that doubles the primitive cell. A point with * is interpolated, which is least sure for the lowest branches, and can make a real mode imaginary. At ζ = 0 the longitudinal modes have their shift for that direction. On a superlattice under 10 Å across, a low mode with * can be off by half or more, as one was in our test of HfVGe.", "A negative frequency is an imaginary one.", "Wavevectors q are in the reciprocal axes of the conventional cell. After ≡ comes the shortest equivalent one.", "The remaining notes are on the crystal's structure and ground state.", "r²SCAN can choose the wrong magnetic order, or give one to a crystal that really has none."], "caution": "Some of these results are doubtful; see the notes after them.", "values": {"has_imaginary_modes": true, "most_imaginary_frequency_cm-1": -35, "most_imaginary_at": "q = (1, 0, 0) ≡ (0, 1, 0)", "highest_frequency_cm-1": 810, "optical_frequencies_at_gamma_cm-1": [77, 146, 154, 168, 178, 189, 197, 217, 235, 236, 250, 260, 279, 298, 316, 346, 350, 354, 362, 366, 407, 431, 453, 462, 527, 641, 649, 659, 703, 733, 740, 762, 796], "highest_longitudinal_frequency_at_gamma_cm-1": 799, "frequencies_at_zone_boundary_cm-1": {"q = (1, 0, 0) ≡ (0, 1, 0)": [-35, 97, 106, 110, 138, 155, 162, 168, 188, 191, 202, 212, 228, 252, 260, 274, 282, 322, 328, 373, 376, 384, 409, 411, 433, 441, 483, 531, 647, 652, 697, 704, 740, 768, 781, 800], "q = (0, 0, 1/2)": [48, 107, 122, 138, 144, 155, 160, 178, 183, 208, 222, 235, 243, 250, 270, 290, 301, 315, 336, 347, 369, 390, 407, 425, 426, 457, 463, 467, 650, 652, 670, 717, 750, 767, 776, 778], "q = (1, 0, 1/2)": [61, 106, 127, 133, 140, 152, 157, 161, 190, 211, 218, 230, 246, 249, 268, 270, 307, 314, 346, 354, 365, 406, 413, 425, 430, 450, 457, 467, 647, 658, 673, 723, 742, 762, 776, 785], "q = (1/2, 1/2, 0)": [92, 112, 125, 130, 148, 152, 168, 185, 192, 204, 214, 229, 231, 243, 252, 259, 302, 317, 336, 354, 381, 383, 391, 426, 438, 453, 467, 486, 642, 664, 679, 709, 751, 770, 781, 801], "q = (1/2, 1/2, 1/2)": [104, 114, 119, 140, 144, 154, 176, 185, 192, 205, 211, 232, 236, 243, 263, 269, 300, 310, 335, 355, 366, 396, 405, 422, 445, 453, 456, 484, 654, 660, 670, 707, 734, 763, 779, 810]}, "dispersion_cm-1": {"(ζ, 0, 0)": {"ζ = 0": [0, 0, 0, 106, 146, 154, 171, 180, 189, 216, 226, 236, 244, 250, 263, 279, 298, 322, 349, 354, 362, 366, 383, 418, 437, 453, 462, 527, 642, 659, 682, 733, 734, 762, 772, 796], "ζ = 1/2*": [94, 101, 129, 133, 147, 159, 165, 184, 192, 204, 214, 225, 232, 241, 258, 266, 284, 323, 339, 354, 377, 386, 398, 426, 436, 450, 464, 488, 642, 663, 680, 711, 758, 763, 777, 804], "ζ = 1": [-35, 97, 106, 110, 138, 155, 162, 168, 188, 191, 202, 212, 228, 252, 260, 274, 282, 322, 328, 373, 376, 384, 409, 411, 433, 441, 483, 531, 647, 652, 697, 704, 740, 768, 781, 800]}, "(0, ζ, 0)": {"ζ = 0": [0, 0, 0, 77, 145, 156, 168, 177, 197, 198, 217, 235, 236, 252, 260, 298, 316, 316, 346, 350, 360, 364, 366, 407, 431, 458, 509, 529, 641, 649, 687, 703, 740, 758, 783, 799], "ζ = 1/2*": [-23, 54, 92, 95, 136, 153, 162, 167, 192, 198, 212, 222, 237, 256, 257, 288, 295, 319, 332, 366, 367, 380, 383, 409, 432, 452, 497, 530, 644, 650, 692, 703, 740, 762, 782, 800], "ζ = 1": [-35, 97, 106, 110, 138, 155, 162, 168, 188, 191, 202, 212, 228, 252, 260, 274, 282, 322, 328, 373, 376, 384, 409, 411, 433, 441, 483, 531, 647, 652, 697, 704, 740, 768, 781, 800]}, "(0, 0, ζ)": {"ζ = 0": [0, 0, 0, 87, 147, 154, 169, 183, 189, 215, 223, 236, 250, 251, 260, 279, 298, 319, 349, 350, 354, 362, 400, 410, 436, 453, 462, 527, 643, 659, 677, 733, 735, 762, 778, 796], "ζ = 1/24*": [-9, 17, 26, 88, 147, 155, 169, 184, 189, 215, 222, 235, 248, 252, 260, 280, 296, 320, 349, 350, 355, 362, 400, 410, 436, 453, 462, 525, 643, 659, 677, 732, 735, 762, 778, 797], "ζ = 1/4*": [22, 81, 111, 132, 154, 164, 168, 181, 192, 202, 213, 231, 235, 248, 267, 276, 292, 327, 342, 347, 362, 375, 409, 412, 435, 452, 458, 495, 650, 654, 677, 724, 731, 768, 777, 797], "ζ = 1/2": [48, 107, 122, 138, 144, 155, 160, 178, 183, 208, 222, 235, 243, 250, 270, 290, 301, 315, 336, 347, 369, 390, 407, 425, 426, 457, 463, 467, 650, 652, 670, 717, 750, 767, 776, 778]}}, "density_of_states": {"bin_width_cm-1": 50, "percent_of_modes": [1, 3, 10, 12, 12, 9, 7, 8, 9, 6, 1, 0, 2, 6, 5, 8, 1], "percent_imaginary": 0.1}, "mean_frequency_cm-1": null, "zero_point_energy_meV_per_atom": null, "vibrational_entropy_J_per_K_mol_atoms": null, "isochoric_heat_capacity_J_per_K_mol_atoms": null}, "structure": {"cell": {"a": 6.92, "b": 11.075, "c": 4.92, "beta": 131.24}, "sites": [["Y", "2a", 0, 0, 0], ["Y", "2b", 0, 0.2653, 0.5], ["Ge", "2a", 0, 0.5118, 0], ["Ru", "2b", 0, 0.724, 0.5], ["O", "4c", 0.1434, 0.8337, 0.4064], ["O", "4c", 0.1571, 0.4247, 0.9], ["O", "4c", 0.2183, 0.5976, 0.4112], ["O", "4c", 0.2259, 0.1712, 0.0533]], "relaxed_in": "r²SCAN", "starting_structure": "a guess, made by putting other elements into another crystal's structure, and relaxing or resizing it with learned potentials"}, "ground_state": {"method": "r²SCAN", "program": "our DFT code", "energy_above_hull_meV_per_atom": 18, "magnetic_order": "antiferromagnetic"}, "notes_on_the_results": {"notes": ["There are imaginary modes at 1 of the 6 wavevectors that were calculated. The lowest calculated mode is 35i cm⁻¹ at the zone-boundary point q = (1, 0, 0) ≡ (0, 1, 0). It has 40% of its kinetic energy on Y, 25% on Ru, 24% on O and 12% on Ge, and moves the atoms mostly along a. So the crystal would distort at 0 K, unless zero-point motion prevents it. Heat can make such a structure stable, which harmonic phonons can't show.", "The sums over the modes don't count as values, since they need every mode to be real. With every imaginary mode taken as a real one of the same size, the sums over the zone give a mean frequency of 373 cm⁻¹, a zero-point energy of 69.4 meV per atom, and at 298 K an entropy of 18.7 and a heat capacity of 18.7 J/(K·mol of atoms). The lowest gap in the spectrum runs from 531 to 641 cm⁻¹.", "The forces are those of its calculated antiferromagnetic order at 0 K.", "The remaining notes are on the crystal's structure and ground state.", "Without a U, the gap in r²SCAN of a compound with moments on an open d shell can be several times too narrow.", "The ground state leaves out spin–orbit coupling, which is strong on Ru, and can change or remove the moments, and with them the order and any gap."]}, "run_times": {"this_property": ["Our DFT code, r²SCAN single point, 171 runs (spin-polarised): from 34 s (24 atoms, 192 k-points) to 2.9 min (48 atoms, 96 k-points) on 16 vCPUs (AMD EPYC), summing to 5.1 h.", "Our DFT code, PBEsol+U single point, 4 runs (24 atoms, spin-polarised): from 18 s (3×3×3 k-mesh, light settings) to 27 s (32 k-points) on 4 vCPUs (AMD EPYC), summing to 88 s.", "Our DFT code, PBEsol+U single point, 2 runs (24 atoms, spin-polarised): 27 s (144 k-points) and 38 s (192 k-points) on 16 vCPUs (AMD EPYC).", "Our DFT code, PBEsol+U search for the lowest filling of the orbitals, 2 runs (24 atoms, 12 k-points, spin-polarised, light settings): 14 s each on 4 vCPUs (AMD EPYC).", "Our DFT code, PBEsol+U relaxation (24 atoms, 63 k-points, spin-polarised, 6 steps): 33 s on 16 vCPUs (AMD EPYC).", "Our DFT code, PBEsol+U single point with band energies, 2 runs (24 atoms, 144 k-points, spin-polarised): 25 s (bands at 10 k-points) and 68 s (bands at 147 k-points) on 16 vCPUs (AMD EPYC).", "Our DFT code, PBEsol+U DFPT permittivity and Born charges with their ground state (24 atoms, 144 k-points, further k-points of its own for the field's response, spin-polarised): 3.8 min on 16 vCPUs (AMD EPYC).", "phonopy, phonon spectrum and thermal properties from given force constants (12 atoms): 18 s on 4 vCPUs (Intel Xeon).", "phonopy, phonon density of states from given force constants (12 atoms): 8 s on 4 vCPUs (Intel Xeon).", "phonopy, phonon dispersion from given force constants (12 atoms): 1 s on 4 vCPUs (Intel Xeon).", "Together these used 83 vCPU-hours."]}}